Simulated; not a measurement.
{"reaction": "Sc(MeCp)3 + AlH3 → ScH(MeCp)2 + AlH2(MeCp)", "what": "Exchange of ligands in the gas: MeCp on Sc changes places with H on the Al of AlH3.", "abbreviations": {"MeCp": "methylcyclopentadienyl, C6H7"}, "about": "One reaction of two uncharged molecules in the gas. The first is a precursor for atomic layer or chemical vapour deposition, a fragment of one or the product of its earlier exchanges, and the other a co-reactant, etchant, by-product or radical that it may meet. Such reactions run where doses overlap, and are only analogues of those on a surface. The reaction was listed by rule, so the same pair may react faster in another way, and its molecules may never have been made. Each is taken as a monomer, though some, such as BH3 and many of Al's, dimerise. Formulas show which atoms are joined, and no multiple bonds.", "method": {"program": "PySCF 2.15.1, in Gaussian basis sets with density fitting. Elements beyond Kr have scalar-relativistic core potentials, and lighter ones no relativity.", "search": "The learned potential OrbMol-v2 searched each molecule's shapes, conformers and spins. It sought the path from random guesses with the bonds half made, and by drawing the free molecules together, and followed each saddle down on both sides. Isomers of one complex are taken to interconvert freely.", "structures": "The lowest few forms of each molecule and the lowest path's saddles were relaxed in ωB97X-D3(BJ), in def2-TZVP with def2-SVP on C and H. So were that path's intermediates, and the reactants' complex and the deepest one where the potential binds them by over 34 kJ/mol, in one whole spin. That functional also gave the harmonic vibrations (by finite differences), the dipoles, the Mayer bond orders and the Hirshfeld charges, whose free atoms are spherical, spin-restricted Hartree–Fock ones.", "energies": "Single points on those structures in def2-TZVPD, with no counterpoise correction. ωB97M-V is the main method, and each molecule has the spin that is lowest in it. Open shells are unrestricted, and so is a singlet saddle, pair's complex or molecule with a partly filled d shell, where ωB97X-D3(BJ) finds that lower. Those states were tested for stability only in that functional, from which the others start. The d⁰ molecules of Cr, Ru and Os were tested too, unless a doubt says otherwise, but are taken as open shells only where all four functionals prefer that by 8 kJ/mol or more, since exact exchange favours it. Other singlet molecules are restricted and untested. r²SCAN has no exact exchange, and usually puts barriers too low. Spin–orbit coupling is left out, but for the levels of free O, OH and halogen atoms, which are from separate first-order PBE0 runs in our DFT code.", "thermal_terms": "Ideal gases at 1 bar, of rigid rotors with unscaled harmonic vibrations, each in one conformer. The entropy of modes under about 100 cm⁻¹ is damped by Grimme's formula. All the methods share these terms.", "rates": "Transition-state theory from the free reactants over each saddle, with Eckart's tunnelling. That is in series with their meeting, as hard spheres 5 Å across, and with the products' parting, by detailed balance with such a meeting (or for a single product, with its falling apart at kT/h). They're forward rates, in the limit of high pressure, with any complex in a steady state. An error of 10 kJ/mol changes one eightfold at 300 °C. The shared entropies' error can be tenfold too, and isn't in the spread."}, "known_errors": ["Against measurements on small molecules, ωB97M-V missed three of our five marks. Its reaction enthalpies are off by 7 kJ/mol on average (8%) in 27 cases with no transition metal, which passed, and by 20 (24%) in 14 with one, which missed. Its 16 rates of abstraction are off threefold on average, which passed. Its 12 other rates are off twentyfold, and their changes between like cases by 106%, which missed. The worst are its only two of transition metals: Ti(NMe2)4 with NH3 is ten million times too slow, for no known reason, and Fe(CO)4 with H2, which changes spin, 20,000 times too fast. Its 20 activation energies are off by 7 kJ/mol (42%), which missed. In that order CCSD(T), which lacks that Ti case, is off by 6%, 16%, elevenfold, eightfold and 21%. Four more cases have no calculated rate. Nearly all the rates are of silanes and germanes, and none is of Mo, W, Ru, Rh or Ir, nor of an exchange between centres, a silylation, an addition to an oxo or a transfer of O.", "In 47 random cases with a rate, most of them small, a separate search from other random starts gave one over ten times higher in 1 (2%), by 300,000 times, and over ten times lower in 2.", "DFT refines only the potential's lowest saddle for a stage, unless that fails. "], "molecules": {"Sc(MeCp)3": {"spin": "singlet", "reacting_bonds": ["Sc–C 2.50 Å, order 0.35; summed over that group's 5 donor atoms, 1.63"], "charges_e": ["Sc +0.42"], "dipole_D": 0.89, "symmetry_number": 3}, "AlH3": {"spin": "singlet", "reacting_bonds": ["Al–H 1.59 Å, order 0.95"], "charges_e": ["Al +0.49"], "dipole_D": 0.0, "symmetry_number": 6}, "ScH(MeCp)2": {"spin": "singlet", "reacting_bonds": ["Sc–H 1.83 Å, order 0.97"], "charges_e": ["Sc +0.39"], "dipole_D": 2.06, "symmetry_number": 1}, "AlH2(MeCp)": {"spin": "singlet", "reacting_bonds": ["Al–C 2.22 Å, order 0.47; summed over that group's 5 donor atoms, 1.86"], "charges_e": ["Al +0.39"], "dipole_D": 2.04, "symmetry_number": 1}}, "reaction_enthalpy_at_298_K_kJ_mol": {"ωB97M-V": 21.0, "PW6B95-D3(BJ)": 30.2, "PBE0-D3(BJ)": 17.8, "r²SCAN-D4": 21.2, "range": "12.4 kJ/mol, 55% of their mean size", "signs": "agree"}, "of_which_zero_point_kJ_mol": -0.4, "reaction_entropy_at_298_K_J_mol_K": 61.9, "ωB97M-V_reaction_free_energy_at_1_bar_kJ_mol": {"100 °C": -2.4, "200 °C": -9.1, "300 °C": -15.8, "400 °C": -22.6}, "paths": [{"whole_spin": "singlet", "tries": 100, "path": "The lowest found. A lower one may exist.", "stages": [{"no_barrier": "On the potential the free reactants can fall together into an intermediate with both the old and the new bonds with no barrier. ωB97X-D3(BJ) single points at 24 places on that approach, from +9 to -146 kJ/mol over those molecules in their lowest spins, show none over 4 kJ/mol, though one between two of them wouldn't show, and that functional and basis tend to bind more than ωB97M-V does."}, {"no_barrier": "On the potential the free products can fall together into an intermediate with both the old and the new bonds with no barrier. ωB97X-D3(BJ) single points at 21 places on that approach, from +9 to -160 kJ/mol over those molecules in their lowest spins, show none over 4 kJ/mol, though one between two of them wouldn't show, and that functional and basis tend to bind more than ωB97M-V does."}], "lowest_complexes_found": [{"what": "the products' complex", "enthalpy_over_the_free_reactants_at_298_K_kJ_mol": {"ωB97M-V": -142.1, "PW6B95-D3(BJ)": -143.2, "PBE0-D3(BJ)": -157.4, "r²SCAN-D4": -152.1, "range": "15.3 kJ/mol, 10% of their mean size", "signs": "agree"}, "entropy_at_298_K_J_mol_K": -147.9, "parting": ["Sc–C 4.20 Å, order 0.00", "Al–H 1.70 Å, order 0.55"], "forming": ["Sc–H 1.97 Å, order 0.40", "Al–C 2.06 Å, order 0.67; summed over that group's 5 donor atoms, 1.45"], "other_bonds_between_the_two": ["Sc–Al 2.84 Å, order 0.34", "Sc–H 1.98 Å, order 0.40"], "charge_on_the_first_reactants_atoms_e": 0.12}, {"what": "an intermediate with both the old and the new bonds", "enthalpy_over_the_free_reactants_at_298_K_kJ_mol": {"ωB97M-V": -132.3, "PW6B95-D3(BJ)": -130.5, "PBE0-D3(BJ)": -143.5, "r²SCAN-D4": -142.0, "range": "13.0 kJ/mol, 9% of their mean size", "signs": "agree"}, "entropy_at_298_K_J_mol_K": -154.7, "parting": ["Sc–C 2.55 Å, order 0.37; summed over that group's 5 donor atoms, 0.54", "Al–H 1.64 Å, order 0.52"], "forming": ["Sc–H 1.92 Å, order 0.44", "Al–C 2.11 Å, order 0.60; summed over that group's 5 donor atoms, 0.82"], "other_bonds_between_the_two": ["Sc–Al 3.32 Å, order 0.23"], "charge_on_the_first_reactants_atoms_e": 0.2}, {"what": "the reactants' complex", "enthalpy_over_the_free_reactants_at_298_K_kJ_mol": {"ωB97M-V": -73.0, "PW6B95-D3(BJ)": -67.0, "PBE0-D3(BJ)": -81.9, "r²SCAN-D4": -84.1, "range": "17.1 kJ/mol, 22% of their mean size", "signs": "agree"}, "entropy_at_298_K_J_mol_K": -138.6, "parting": ["Sc–C 2.47 Å, order 0.39; summed over that group's 5 donor atoms, 1.01", "Al–H 1.60 Å, order 0.95"], "forming": ["Sc–H 5.41 Å, order 0.00", "Al–C 2.26 Å, order 0.38; summed over that group's 5 donor atoms, 0.49"], "charge_on_the_first_reactants_atoms_e": 0.35}]}], "rates": {"no_saddle": "The methods enter only by the reaction's free energy, so their agreement says nothing of the rate's error.", "°C": [100, 200, 300, 400], "log10_rate_constant_cm3_per_molecule_and_s": {"ωB97M-V": [-9.6, -9.4, -9.3, -9.3], "PW6B95-D3(BJ)": [-10.6, -9.7, -9.4, -9.3], "PBE0-D3(BJ)": [-9.5, -9.4, -9.3, -9.3], "r²SCAN-D4": [-9.6, -9.4, -9.3, -9.3], "range": [1.1, 0.3, 0.1, 0.0]}, "ωB97M-V_log10_chance_per_collision": [-0.2, -0.1, 0.0, 0.0], "ωB97M-V_limited_at_300_°C_by": "the reactants' meeting, so this is only a ceiling, and the need to line up can make the real rate far lower"}, "doubts": ["Some of these results are doubtful; see the notes after them."], "notes_on_the_results": {"doubts": ["At 100 °C and 1 bar a complex's free energy in ωB97M-V is 84 kJ/mol under both the free reactants' and the products'. So once collisions have cooled it the pair can be held there, and the products may come far more slowly than this rate, which counts only free reactants."]}, "run_times": ["search over shapes, conformers and spins, with the learned potential OrbMol-v2, 2 runs (28 to 40 atoms): 181 to 339 s each on 16 vCPUs (AMD EPYC).", "ωB97X-D3(BJ) relaxations and vibrations, and single points in four functionals, in PySCF (40 atoms): 10,749 s on 16 vCPUs (AMD EPYC).", "search over shapes, conformers and spins, with the learned potential OrbMol-v2, 2 runs (4 to 16 atoms): 13 to 61 s each on 4 vCPUs (AMD EPYC, Intel Xeon).", "ωB97X-D3(BJ) relaxations and vibrations, and single points in four functionals, in PySCF (4 atoms): 15 s on 4 vCPUs (AMD EPYC).", "ωB97X-D3(BJ) relaxations and vibrations, and single points in four functionals, in PySCF, 2 runs (16 to 28 atoms): 487 to 3,402 s each on 8 vCPUs (AMD EPYC, Intel Xeon).", "search for a reaction's path, with the learned potential OrbMol-v2 (44 atoms): 3,082 s on 16 vCPUs (AMD EPYC).", "ωB97X-D3(BJ) single points along a path, in PySCF, 2 runs (44 atoms): 1,315 to 1,316 s each on 32 vCPUs (AMD EPYC).", "ωB97X-D3(BJ) relaxation of a complex, its vibrations, and single points in four functionals, in PySCF, 3 runs (44 atoms): 10,193 to 12,094 s each on 32 vCPUs (AMD EPYC)."]}